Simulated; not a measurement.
{"formula": "RbLiLu2O4", "space_group": "Cmcm", "property": "band gap", "method": {"name": "HSE06, without phonons or spin–orbit coupling, but for the values that name the coupling", "program": "dft", "known_error": "In our tests on crystals other than halides to which it gave 4 to 6 eV, HSE06 missed 14 measured band gaps by 0.4 eV on average, nearly always too narrow, and 28 edges of absorption by as much, either way."}, "notes": ["The change that spin–orbit coupling makes to the gap is from HSE06 made self-consistent with it.", "Coordinates of k are in the reciprocal axes of the conventional cell."], "values": {"band_gap_eV": 5.28, "gap_type": "direct", "valence_top_at": "zone-boundary point k = (0, 1, 0)", "conduction_bottom_at": "zone-boundary point k = (0, 1, 0)", "least_direct_gap_eV": 5.28, "band_gap_with_spin_orbit_eV": 5.25, "gap_type_with_spin_orbit": "indirect, but nearly direct", "valence_top_with_spin_orbit_at": "Γ", "least_direct_gap_with_spin_orbit_eV": 5.27}, "structure": {"cell": {"a": 3.377, "b": 11.397, "c": 11.439}, "sites": [["Rb", "4c", 0, 0.0995, 0.25], ["Li", "4c", 0, 0.8179, 0.25], ["Lu", "8f", 0, 0.3652, 0.0587], ["O", "4a", 0, 0, 0], ["O", "4c", 0, 0.3981, 0.25], ["O", "8f", 0, 0.251, 0.5987]], "relaxed_in": "r²SCAN", "starting_structure": "a guess, made by putting other elements into another crystal's structure, and relaxing or resizing it with learned potentials"}, "ground_state": {"method": "r²SCAN", "program": "dft", "energy_above_hull_meV_per_atom": 0, "band_gap_eV": 4.05, "magnetic_order": "none"}, "notes_on_the_results": {"notes": ["The valence bands are as high at Γ, to within 0.01 eV."]}, "run_times": {"this_property": ["HSE06 single point with band energies (16 atoms, 24 k-points, bands at 4 k-points): 12 s on 16 vCPUs (AMD EPYC).", "r²SCAN+SOC single point with band energies (16 atoms, 24 k-points, with a search for the band edges over many further k-points): 8 s on 16 vCPUs (AMD EPYC).", "HSE06+SOC single point (16 atoms, 24 k-points): 2.1 min on 16 vCPUs (Intel Xeon).", "Together these used 40 vCPU-minutes."]}}